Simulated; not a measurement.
{"formula": "Eu(NH3)(BH4)2", "space_group": "Pnma", "property": "magnetic ground state among collinear orders", "method": {"name": "r²SCAN", "program": "dft", "known_error": "On compounds whose moments are Eu's in our tests, it told rightly whether a magnet has a net moment or is an antiferromagnet in 40 of 65, gave a net moment to 25 of the 51 antiferromagnets, and gave moments to all 6 that have no magnetic order. Its competing phases and elements may have used any of our builds. Put on one zero, their energies agreed within 0.13 meV per atom in nine of ten, but about one magnetic run in fifty ended in another state."}, "notes": ["The moments are spins alone, and a site's is that within a sphere whose radius is about 0.4 of its atom's shortest bond.", "r²SCAN can make the volume of a compound of divalent Eu 5% too small.", "r²SCAN puts europium's filled 4f states too high, so the real gap may be much wider than r²SCAN's."], "caution": "Some of these results are doubtful; see the notes after them.", "structure": {"cell": {"a": 12.625, "b": 4.941, "c": 8.334}, "sites": [["N", "4c", 0.1224, 0.25, 0.0729], ["H", "4c", 0.0414, 0.25, 0.5211], ["H", "4c", 0.0946, 0.25, 0.9586], ["H", "4c", 0.2471, 0.25, 0.561], ["H", "4c", 0.3613, 0.25, 0.3971], ["H", "4c", 0.4201, 0.25, 0.8206], ["H", "8d", 0.05, 0.0503, 0.7317], ["H", "8d", 0.0907, 0.0858, 0.1283], ["H", "8d", 0.2272, 0.0502, 0.352], ["Eu", "4c", 0.3295, 0.25, 0.085], ["B", "4c", 0.0162, 0.25, 0.6626], ["B", "4c", 0.266, 0.25, 0.4168]], "relaxed_in": "r²SCAN", "starting_structure": "a guess, made by putting other elements into another crystal's structure, and relaxing or resizing it with learned potentials"}, "values": {"magnetic_order": "ferromagnetic", "kind_of_order_is_decided_in_this_method": true, "net_moment_μB_per_formula_unit": 7.0, "magnetisation_T": 0.63, "site_moments_μB": {"Eu": 6.74}, "list_of_orders": [{"order": "parallel spins", "energy_meV_per_magnetic_atom": 0}, {"order": "spins opposed in none of the Eu–Eu pairs at 4.94 Å, all at 5.16 Å, none at 5.24 Å and all at 6.89 Å", "energy_meV_per_magnetic_atom": 0.7}, {"order": "spins opposed in none of the Eu–Eu pairs at 4.94 Å, none at 5.16 Å, half at 5.24 Å and half at 6.89 Å", "energy_meV_per_magnetic_atom": 1.4}, {"order": "spins opposed in none of the Eu–Eu pairs at 4.94 Å, half at 5.16 Å, half at 5.24 Å and half at 6.89 Å", "energy_meV_per_magnetic_atom": 1.7}, {"order": "spins opposed in all of the Eu–Eu pairs at 4.94 Å, half at 5.16 Å, half at 5.24 Å and none at 6.89 Å", "energy_meV_per_magnetic_atom": 2.6}]}, "ground_state": {"method": "r²SCAN", "program": "dft", "energy_above_hull_meV_per_atom": 0}, "notes_on_the_results": {"notes": ["By their coarse meshes of k-points, the list's energies can be several meV off.", "The crystal's relaxation began in space group P2_12_12_1 with 60 atoms in the primitive cell, and ended within 0.03 Å of the higher symmetry of space group Pnma.", "This is the lowest state found from ten collinear starts. The list's distances and energies, per Eu, are from rougher runs with fewer k-points, on the structure relaxed from parallel spins. With the two compared states relaxed and with the full k-points, the best other state lies 0.7 meV per Eu higher. The list leaves out further states, from +2.0 up."]}}